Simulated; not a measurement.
{"material": "P6₃mc AlN(0001)A on P6₃/mmc Zr₂N₂S(0001)", "family": "junctions of semiconductors and insulators", "design": {"substrate": "Zr2N2S", "film": "AlN", "fit": 1}, "method": "One abrupt interface between two stoichiometric slabs in vacuum, at 0 K, with the film strained to the substrate. Indices are on the axes of each space group's standard setting. Each crystal was relaxed beforehand in r²SCAN+rVV10 in VASP. The learned potential PET-MAD ranked its faces and endings, and with D3 chose the arrangement, and but for magnetic metals and some other magnets set the film's thinning and inner displacements and each slab's far face, which DFT holds as they are. r²SCAN+rVV10 in our DFT code (PAW, 480 eV, dipole correction) relaxed up to 6 Å on each side of the interface, and the same atoms of each slab alone, for up to three pairs of endings. The values are those of the pair with the highest work of separation less the cost of its two cuts, which is the potential's less what the bare slabs gain in DFT. Band edges are those of the unstrained bulk crystals in HSE06, plus any spin–orbit shift from r²SCAN in VASP, lined up by the atoms' potentials in each slab's middle, and followed to the interface along any field there.", "check_against_measurements": {"summary": "The valence offsets were compared with published measurements on 103 pairs, whatever face was measured, and the conduction offsets on 40, many of them derived from measured gaps. They were 0.91 and 0.93 eV off (root mean square). Half of the valence offsets were within 0.38 eV, but 19 missed by over 1 eV, and the worst by 3.9 eV. Sorted afterwards, those with a face that is said to be made neutral by a partly filled plane, or with a warning of a field, did no better than predicting no change, and those with a gap of over 6 eV were about 1.2 eV off. The work and the dipole are unchecked. About a fifth of the library was added after this comparison: most of its magnets, ordered alloys and semimetals, every crystal of over 24 atoms, and those with Pr, Nd or a noble gas.", "properties": {"valence offset": {"bar": "missed, with a mean error in a change of 0.92 eV, against a bar of 0.35 and 1.76 for predicting no change", "least_change_taken_as_resolved": "0.95 eV"}, "conduction offset": {"bar": "missed, with a mean error in a change of 0.70 eV, against a bar of 0.35 and 1.42 for predicting no change", "least_change_taken_as_resolved": "0.95 eV"}}}, "warnings": ["Nothing tests how far the two crystals would react in time, or whether this interface could be grown. Other faces, endings or oxygen contents can give very different values."], "caution": "Some of these results are doubtful; see the notes after them.", "substrate": {"formula": "Zr2N2S", "space_group": "P6_3/mmc", "lattice_lengths_A": [3.612, 3.612, 12.842], "face": "(0001)", "cells_in_the_ending": 1, "outer_planes_before_relaxing": "N, Zr at 0.4 Å, S at 2.3 Å", "on_the_relaxed_bare_face": "each element's outermost atom lies at a depth of 0.0 Å for N, 0.5 Å for Zr and 2.4 Å for S", "hse06_gap_eV": 1.43, "r2scan_rvv10_gap_without_spin_orbit_coupling_eV": 0.88, "spin_orbit_coupling_included": true, "bare_ionisation_energy_eV": 5.73, "bare_electron_affinity_eV": 4.3}, "film": {"formula": "AlN", "space_group": "P6_3mc", "lattice_lengths_A": [3.102, 3.102, 4.972], "face": "(0001)A", "cells_in_the_ending": 4, "outer_planes_before_relaxing": "Al₃, N₄ at 0.6 Å, Al₄ at 2.5 Å", "on_the_relaxed_bare_face": "each element's outermost atom lies at a depth of 0.0 Å for Al and 0.2 Å for N", "note": "The lattice lengths are the unstrained crystal's, and the bare levels the strained film's.", "hse06_gap_eV": 5.64, "r2scan_rvv10_gap_without_spin_orbit_coupling_eV": 4.88, "spin_orbit_coupling_included": false, "bare_ionisation_energy_eV": 6.05, "bare_electron_affinity_eV": 0.41}, "fit": "4 cells of AlN(0001)A on 3 of Zr₂N₂S(0001), with [2-1-10] along [1-100], in 33.9 Å² and 132 atoms; the film is strained by +0.9% and +0.9% in the plane and −0.5% along its normal", "values": {"valence_offset_eV": -1.97, "conduction_offset_eV": 2.24, "work_of_separation_J_per_m2": 3.23, "shortest_distance_across_A": 1.86, "interface_dipole_eV": -1.65, "alignment": "straddling (type I), with the lower conduction edge in Zr₂N₂S and the higher valence edge in Zr₂N₂S"}, "standard_errors": {"valence_offset_eV": 0.11, "conduction_offset_eV": 0.11, "interface_dipole_eV": 0.11}, "definitions": {"valence_offset_eV": "The film's valence edge less the substrate's.", "conduction_offset_eV": "The film's conduction edge less the substrate's.", "work_of_separation_J_per_m2": "The energy to part the interface into two relaxed slabs, with the film still strained.", "shortest_distance_across_A": "The shortest distance between an atom of the substrate and one of the film.", "interface_dipole_eV": "How far joining raises the film's levels against the substrate's, from where a common vacuum level puts them.", "standard_errors": "Rough allowances for tied endings, a field in a slab, charge in r²SCAN's bands or a semimetal's gap on the k-mesh. They aren't statistical, and leave out the method's own error."}, "search": ["the learned potential PET-MAD, with D3's dispersion, relaxed 32 placings of 2 pairs of endings, and has a work of separation of 3.31 J/m² for this one", "Zr₂N₂S ends, before relaxing and in one cell of its face, in N, Zr at 0.4 Å, S at 2.3 Å", "AlN(0001)A is made neutral by a partly filled outer plane, and ends, before relaxing and in 4 cells of its face, in Al₃, N₄ at 0.6 Å, Al₄ at 2.5 Å"], "other_endings": ["in the same DFT with AlN ending in N, Al₄ at 1.9 Å, N₄ at 2.5 Å, which ranks 0.92 J/m² behind: valence offset −0.83 eV, conduction offset +3.38 eV, dipole +1.60 eV and work of separation 2.84 J/m², with a bare ionisation energy of 8.17 eV for AlN and Al–N nearest across (its joined cell's furthest atom, of N, moved 0.72 Å; less sure, for a field in a slab, next to no gap in the joined cell, states deep in a bare slab's gap and a rearranged bare slab)"], "bonding": "shortest distance across 1.86 Å (Al–N, the film's atom first); contacts within 1.17 times their covalent radii and 0.7 Å of both atoms' shortest: Al–N 8.9 per nm² at 1.86–1.88 Å, N–Zr 8.9 per nm² at 2.13–2.16 Å", "structure": {"cell_A": [[0.0, 6.256, 0.0], [-5.418, -3.128, 0.0], [0.0, 0.0, 60.48]], "symbols": "N Zr S Zr N N Zr S Zr N N Zr S Zr N N Zr S Zr N N Zr S Zr N N Zr S Zr N N Zr S Zr N N Zr S Zr N N Zr S Zr N N Zr S Zr N N Zr S Zr N N Zr S Zr N Al N N N N Al Al Al Al N N N N Al Al Al Al N N N N Al Al Al Al N N N N Al Al Al Al N N N N Al Al Al Al N N N N Al Al Al Al N N N N Al Al Al Al N N N N Al Al Al Al N N N N Al Al Al", "substrate_atoms": 60, "positions_from_the_learned_potential_A": [[-1.8, 1.05, 6.55], [-3.61, 2.09, 7.09], [-3.61, 0.0, 8.96], [-3.61, 2.09, 10.86], [-1.81, 1.04, 11.29], [-3.61, 2.09, 13.03], [-1.81, 1.04, 13.48], [-3.61, -0.0, 15.37], [-1.81, 1.04, 17.27], [-3.61, 2.09, 17.71], [-1.81, 1.04, 19.46], [-3.61, 2.09, 19.9], [-3.61, -0.0, 21.8], [-3.61, 2.09, 23.69], [-1.81, 1.04, 24.13], [-3.61, 2.1, 25.85], [-1.81, 1.04, 26.32], [-3.61, 0.02, 28.16], [-1.8, 1.05, 29.93], [-3.6, 1.69, 30.88], [-3.61, -2.08, 6.55], [-5.42, -1.04, 7.09], [-5.42, -3.13, 8.96], [-0.0, 2.09, 10.86], [-3.61, -2.09, 11.29], [0.0, 2.09, 13.03], [-3.61, -2.09, 13.48], [0.0, 0.0, 15.37], [-3.61, -2.09, 17.27], [0.0, 2.09, 17.71], [-3.61, -2.09, 19.46], [0.0, 2.09, 19.9], [0.0, 0.0, 21.8], [0.0, 2.09, 23.69], [-3.61, -2.09, 24.13], [-5.41, -1.05, 25.85], [-3.61, -2.08, 26.35], [-0.02, -0.01, 28.16], [-3.53, 4.15, 32.07], [-0.36, 2.31, 30.86], [-5.42, 1.05, 6.55], [-1.8, -1.04, 7.09], [-1.81, 3.13, 8.96], [-1.81, -1.04, 10.86], [0.0, 4.17, 11.29], [-1.81, 5.21, 13.03], [0.0, 4.17, 13.48], [-1.81, 3.13, 15.37], [0.0, 4.17, 17.27], [-1.81, 5.21, 17.71], [0.0, 4.17, 19.46], [-1.81, 5.21, 19.9], [-1.81, 3.13, 21.8], [-1.81, 5.21, 23.69], [0.0, 4.17, 24.13], [-1.82, 5.21, 25.85], [-0.0, 4.17, 26.32], [-1.79, 3.12, 28.16], [-5.41, 1.05, 29.95], [-1.45, 5.4, 30.88], [-1.75, 1.04, 53.93], [-2.59, -0.41, 53.1], [-2.59, 2.49, 53.1], [-5.36, 1.04, 52.85], [-0.08, 1.04, 53.1], [-3.56, 4.17, 52.7], [-3.66, 1.04, 52.35], [-0.8, 2.69, 52.35], [-0.8, 5.64, 52.35], [-3.56, 4.17, 50.69], [-3.55, 1.04, 50.48], [-0.85, 2.59, 50.48], [-0.85, 5.74, 50.48], [-2.66, -0.53, 49.96], [-2.66, 2.62, 49.96], [-5.36, 1.04, 49.94], [-5.35, -2.09, 49.96], [-2.65, -0.52, 48.06], [-2.65, 2.61, 48.06], [-5.36, 1.04, 48.06], [-5.36, -2.08, 48.06], [-3.56, 4.17, 47.49], [-3.56, 1.04, 47.49], [-0.85, 2.61, 47.49], [-0.85, 5.73, 47.49], [-3.56, 4.17, 45.59], [-3.56, 1.04, 45.59], [-0.85, 2.61, 45.59], [-0.85, 5.73, 45.59], [-2.65, -0.52, 45.02], [-2.65, 2.61, 45.02], [-5.36, 1.04, 45.02], [-5.36, -2.09, 45.02], [-2.65, -0.52, 43.12], [-2.65, 2.61, 43.12], [-5.36, 1.04, 43.12], [-5.36, -2.08, 43.12], [-3.56, 4.17, 42.54], [-3.56, 1.04, 42.54], [-0.85, 2.61, 42.54], [-0.85, 5.73, 42.54], [-3.56, 4.17, 40.64], [-3.56, 1.04, 40.64], [-0.85, 2.61, 40.64], [-0.85, 5.73, 40.64], [-2.65, -0.52, 40.07], [-2.65, 2.61, 40.07], [-5.36, 1.04, 40.07], [-5.36, -2.09, 40.07], [-2.65, -0.52, 38.17], [-2.65, 2.61, 38.17], [-5.36, 1.04, 38.17], [-5.36, -2.08, 38.17], [-3.56, 4.17, 37.61], [-3.56, 1.05, 37.6], [-0.84, 2.6, 37.6], [-0.85, 5.74, 37.6], [-3.56, 4.17, 35.72], [-3.55, 1.07, 35.7], [-0.83, 2.59, 35.69], [-0.87, 5.73, 35.69], [-2.69, -0.52, 35.14], [-2.64, 2.64, 35.15], [-5.37, 1.04, 35.15], [-5.34, -2.12, 35.13], [-2.76, -0.49, 33.24], [-2.58, 2.67, 33.23], [-5.37, 1.04, 33.26], [-5.33, -2.19, 33.22], [-3.58, 1.14, 32.67], [-0.75, 2.56, 32.67], [-0.94, 5.67, 32.67]], "relaxed_positions_A": [[-1.8, 1.05, 6.55], [-3.61, 2.09, 7.09], [-3.61, 0.0, 8.96], [-3.61, 2.09, 10.86], [-1.81, 1.04, 11.29], [-3.61, 2.09, 13.03], [-1.81, 1.04, 13.48], [-3.61, 0.0, 15.37], [-1.81, 1.04, 17.27], [-3.61, 2.09, 17.71], [-1.81, 1.04, 19.46], [-3.61, 2.09, 19.9], [-3.61, 0.0, 21.8], [-3.61, 2.09, 23.69], [-1.81, 1.04, 24.13], [-3.61, 2.09, 25.87], [-1.81, 1.04, 26.32], [-3.61, 0.01, 28.2], [-1.8, 1.05, 29.92], [-3.6, 1.71, 30.9], [-3.61, -2.08, 6.55], [-5.42, -1.04, 7.09], [-5.42, -3.13, 8.96], [-0.0, 2.09, 10.86], [-3.61, -2.09, 11.29], [0.0, 2.09, 13.03], [-3.61, -2.09, 13.48], [0.0, 0.0, 15.37], [-3.61, -2.09, 17.27], [0.0, 2.09, 17.71], [-3.61, -2.09, 19.46], [0.0, 2.09, 19.9], [0.0, 0.0, 21.8], [0.0, 2.09, 23.69], [-3.61, -2.09, 24.13], [-5.41, -1.05, 25.87], [-3.61, -2.09, 26.35], [-0.01, -0.0, 28.2], [-3.54, 4.16, 32.05], [-0.33, 2.29, 30.88], [-5.42, 1.05, 6.55], [-1.8, -1.04, 7.09], [-1.81, 3.13, 8.96], [-1.81, -1.04, 10.86], [0.0, 4.17, 11.29], [-1.81, 5.21, 13.03], [0.0, 4.17, 13.48], [-1.81, 3.13, 15.37], [0.0, 4.17, 17.27], [-1.81, 5.21, 17.71], [0.0, 4.17, 19.46], [-1.81, 5.21, 19.9], [-1.81, 3.13, 21.8], [-1.81, 5.21, 23.69], [0.0, 4.17, 24.13], [-1.81, 5.21, 25.87], [-0.0, 4.17, 26.32], [-1.8, 3.12, 28.2], [-5.41, 1.04, 29.95], [-1.48, 5.39, 30.9], [-1.76, 1.04, 53.97], [-2.59, -0.41, 53.14], [-2.59, 2.49, 53.14], [-5.37, 1.04, 52.89], [-0.08, 1.04, 53.14], [-3.56, 4.17, 52.74], [-3.67, 1.04, 52.39], [-0.8, 2.69, 52.39], [-0.8, 5.64, 52.39], [-3.56, 4.17, 50.73], [-3.55, 1.04, 50.53], [-0.86, 2.59, 50.52], [-0.86, 5.74, 50.52], [-2.67, -0.53, 50.0], [-2.67, 2.61, 50.0], [-5.37, 1.04, 49.99], [-5.36, -2.09, 50.0], [-2.66, -0.52, 48.11], [-2.66, 2.61, 48.11], [-5.37, 1.04, 48.11], [-5.37, -2.09, 48.11], [-3.56, 4.17, 47.53], [-3.56, 1.04, 47.53], [-0.85, 2.61, 47.53], [-0.85, 5.73, 47.53], [-3.56, 4.17, 45.63], [-3.56, 1.04, 45.63], [-0.85, 2.6, 45.63], [-0.85, 5.73, 45.63], [-2.66, -0.52, 45.06], [-2.66, 2.61, 45.06], [-5.37, 1.04, 45.06], [-5.37, -2.09, 45.06], [-2.66, -0.52, 43.16], [-2.66, 2.61, 43.16], [-5.37, 1.04, 43.16], [-5.37, -2.09, 43.16], [-3.56, 4.17, 42.58], [-3.56, 1.04, 42.58], [-0.85, 2.61, 42.58], [-0.85, 5.73, 42.58], [-3.56, 4.17, 40.68], [-3.56, 1.04, 40.68], [-0.85, 2.6, 40.68], [-0.85, 5.73, 40.68], [-2.66, -0.52, 40.11], [-2.66, 2.61, 40.11], [-5.37, 1.04, 40.11], [-5.37, -2.09, 40.11], [-2.66, -0.52, 38.21], [-2.66, 2.61, 38.21], [-5.37, 1.04, 38.21], [-5.37, -2.09, 38.21], [-3.56, 4.17, 37.64], [-3.56, 1.05, 37.62], [-0.85, 2.6, 37.62], [-0.86, 5.73, 37.62], [-3.56, 4.17, 35.76], [-3.56, 1.07, 35.72], [-0.83, 2.59, 35.72], [-0.88, 5.73, 35.72], [-2.7, -0.52, 35.15], [-2.64, 2.64, 35.15], [-5.37, 1.04, 35.16], [-5.34, -2.12, 35.14], [-2.77, -0.49, 33.26], [-2.58, 2.68, 33.25], [-5.38, 1.04, 33.28], [-5.33, -2.19, 33.24], [-3.58, 1.15, 32.68], [-0.75, 2.56, 32.68], [-0.95, 5.67, 32.68]], "largest_force_eV_per_A": 0.063}, "notes_on_the_results": {"warnings": ["The slab of AlN carries a field, by which its levels are put 0.70 eV higher at the interface than in its middle. The values are less sure for that.", "Alone, the slab of AlN has states deep in its gap, as a face that isn't fully reconstructed does. Its bare levels, the dipole and the work may therefore be far from a real surface's, and so may the line-up where the crystals hardly bond.", "The joined cell has next to no gap in r²SCAN, so the offsets depend on how the states there are filled.", "The joined cell has rearranged, moving an atom of Zr in Zr₂N₂S by 1.9 Å, and another search could end elsewhere."]}, "run_times": ["structure search with the learned potential PET-MAD and D3 (132 atoms): 289 s on 16 vCPUs (AMD EPYC).", "r²SCAN+rVV10 potentials and edges of a bulk crystal in our DFT code, 2 runs (4 to 10 atoms): 4 to 8 s each on 16 vCPUs (AMD EPYC).", "HSE06 band edges of a bulk crystal in our DFT code, 2 runs (4 to 10 atoms): 8 to 9 s each on 16 vCPUs (AMD EPYC, Intel Xeon).", "r²SCAN+rVV10 relaxation of a slab in our DFT code, 5 runs (60 to 132 atoms): 78 to 484 s each on 16 vCPUs (Intel Xeon).", "r²SCAN+rVV10 single point of a slab in our DFT code, 5 runs (60 to 132 atoms): 34 to 176 s each on 16 vCPUs (Intel Xeon)."]}